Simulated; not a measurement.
{"material": "Pm-3m YAg(111) on P6₃/mmc MoSe₂(0001)", "family": "metals on semiconductors and insulators", "design": {"substrate": "MoSe2", "film": "YAg", "fit": 1}, "method": "One abrupt interface between two stoichiometric slabs in vacuum, at 0 K, with the film strained to the substrate. Indices are on the axes of each space group's standard setting. Each crystal was relaxed beforehand in r²SCAN+rVV10 in VASP. The learned potential PET-MAD ranked its faces and endings, and with D3 chose the arrangement, and but for magnetic metals and some other magnets set the film's thinning and inner displacements and each slab's far face, which DFT holds as they are. r²SCAN+rVV10 in our DFT code (PAW, 480 eV, dipole correction) relaxed up to 6 Å on each side of the interface, and the same atoms of each slab alone, for up to three pairs of endings. The values are those of the pair with the highest work of separation less the cost of its two cuts, which is the potential's less what the bare slabs gain in DFT. Band edges are those of the unstrained bulk crystals in HSE06, plus any spin–orbit shift from r²SCAN in VASP, lined up by the atoms' potentials in each slab's middle, and followed to the interface along any field there.", "check_against_measurements": {"summary": "The barriers were compared with published measurements on 249 pairs, whatever face was measured and with a pair's two barriers related by its measured gap, and were 0.45 eV off for electrons and 0.53 for holes (root mean square), with the largest misses on wide gaps. Their differences between two substrates under one metal beat predicting none, though for electrons only narrowly without the gaps of over 5 eV, but those between two metals on one substrate didn't: they were 0.44 eV off against 0.38, though 70% of those measured at 0.2 eV or more had the right sign. The works were compared with those of 62 pairs, mostly from liquid drops on ceramics or glass and then raised by 28% (the median by which the solid metals' calculated surface energies exceed their liquids' measured surface tensions), and were 0.76 J/m² too high on average, most of all on nitrides, SiC and diamond, and their differences were worse than predicting none (1.04 against 0.54 J/m²). The dipole is unchecked. Where two metals' barriers were calculated to differ by 0.65 eV or more, the measured difference was typically a third of that, so a ranking of metals is the calculation's, and may not hold in real contacts. The 25 electron barriers that were calculated at 0.6 eV or less, with 1.5 eV or more for holes, were 0.5 eV too low on average. About a fifth of the library was added after this comparison: most of its magnets, ordered alloys and semimetals, every crystal of over 24 atoms, and those with Pr, Nd or a noble gas. Eleven electron barriers with those metals, seven of them Cr's, were then 0.77 eV off, or 0.43 without Cr on BN, which was 2.2 eV too low. Three more were stopped unfinished.", "properties": {"electron barrier": {"bar": "missed, with an error in a change of substrate of 0.63 eV, against a bar of 0.40 and 1.31 for predicting no change", "least_change_taken_as_resolved": "0.65 eV"}, "hole barrier": {"bar": "missed, with an error in a change of substrate of 0.80 eV, against a bar of 0.40 and 1.71 for predicting no change", "least_change_taken_as_resolved": "0.8 eV"}}, "failed": {"a barrier's change between two metals on one substrate": "an error of 0.44 eV, against a bar of 0.40 and 0.38 for predicting no change", "work of separation": "an error in a change of 1.04 J/m², against a bar of 0.45 and 0.54 for predicting no change"}}, "known_limit": "Against measurements of liquid metals on crystals with a gap, this method's works of separation did worse than predicting no change. They are those of ideal, clean faces, and can be many times the measured ones, above all on diamond, SiC and nitrides.", "warnings": ["Nothing tests how far the two crystals would react in time, or whether this interface could be grown. Other faces, endings or oxygen contents can give very different values."], "substrate": {"formula": "MoSe2", "space_group": "P6_3/mmc", "lattice_lengths_A": [3.31, 3.31, 13.126], "face": "(0001)", "cells_in_the_ending": 1, "outer_planes_before_relaxing": "Se, Mo at 1.7 Å", "on_the_relaxed_bare_face": "each element's outermost atom lies at a depth of 0.0 Å for Se and 1.7 Å for Mo", "hse06_gap_eV": 1.4, "r2scan_rvv10_gap_without_spin_orbit_coupling_eV": 1.0, "spin_orbit_coupling_included": true, "bare_ionisation_energy_eV": 5.4, "bare_electron_affinity_eV": 4.0}, "film": {"formula": "YAg", "space_group": "Pm-3m", "lattice_lengths_A": [3.61, 3.61, 3.61], "face": "(111)", "cells_in_the_ending": 1, "outer_planes_before_relaxing": "Y, Ag at 1.0 Å, Y at 2.1 Å", "on_the_relaxed_bare_face": "each element's outermost atom lies at a depth of 0.0 Å for Y and 1.0 Å for Ag", "note": "The lattice lengths are the unstrained crystal's, and the bare levels the strained film's.", "bare_work_function_eV": 2.62}, "fit": "3 cells of YAg(111) on 7 of MoSe₂(0001), with [11-2] along [5-4-10], in 66.4 Å² and 120 atoms; the film is strained by −1.0% and −1.0% in the plane and +0.9% along its normal", "values": {"electron_barrier_eV": 0.48, "hole_barrier_eV": 0.92, "work_of_separation_J_per_m2": 1.11, "shortest_distance_across_A": 2.79, "interface_dipole_eV": -1.85}, "standard_errors": {}, "definitions": {"electron_barrier_eV": "The substrate's conduction edge less the Fermi level.", "hole_barrier_eV": "The Fermi level less the substrate's valence edge.", "work_of_separation_J_per_m2": "The energy to part the interface into two relaxed slabs, with the film still strained.", "shortest_distance_across_A": "The shortest distance between an atom of the substrate and one of the film.", "interface_dipole_eV": "How far joining raises the film's levels against the substrate's, from where a common vacuum level puts them."}, "search": ["the learned potential PET-MAD, with D3's dispersion, relaxed 32 placings of 2 pairs of endings, and has a work of separation of 1.29 J/m² for this one", "MoSe₂ ends, before relaxing and in one cell of its face, in Se, Mo at 1.7 Å", "YAg ends, before relaxing and in one cell of its face, in Y, Ag at 1.0 Å, Y at 2.1 Å"], "other_endings": ["in the same DFT with YAg ending in Ag, Y at 1.0 Å, Ag at 2.1 Å, which ranks 0.18 J/m² behind: electron barrier 0.39 eV, hole barrier 1.01 eV, dipole −0.92 eV and work of separation 0.92 J/m², with a bare work function of 3.46 eV for YAg and Ag–Se nearest across (its joined cell's furthest atom, of Ag, moved 0.56 Å)"], "bonding": "shortest distance across 2.79 Å (Y–Se, the film's atom first); contacts within 1.17 times their covalent radii and 0.7 Å of both atoms' shortest: Y–Se 13.6 per nm² at 2.79–3.23 Å", "structure": {"cell_A": [[-1.655, 8.6, 0.0], [-6.62, -5.733, 0.0], [0.0, 0.0, 50.4]], "symbols": "Se Mo Se Se Mo Se Se Mo Se Se Mo Se Se Mo Se Se Mo Se Se Mo Se Se Mo Se Se Mo Se Se Mo Se Se Mo Se Se Mo Se Se Mo Se Se Mo Se Se Mo Se Se Mo Se Se Mo Se Se Mo Se Se Mo Se Se Mo Se Se Mo Se Se Mo Se Se Mo Se Se Mo Se Se Mo Se Se Mo Se Se Mo Se Se Mo Se Ag Y Ag Y Ag Y Ag Y Ag Y Ag Y Ag Y Ag Y Ag Y Ag Y Ag Y Ag Y Ag Y Ag Y Ag Y Ag Y Ag Y Ag Y", "substrate_atoms": 84, "positions_from_the_learned_potential_A": [[-3.31, -1.91, 6.95], [-4.96, -0.96, 8.61], [-3.31, -1.91, 10.26], [-4.96, -0.96, 13.54], [-3.31, -1.91, 15.2], [-4.96, -0.96, 16.86], [-3.31, -1.91, 20.11], [-4.96, -0.96, 21.76], [-3.31, -1.91, 23.42], [-4.97, -0.96, 26.6], [-3.33, -1.9, 28.27], [-5.01, -0.91, 29.96], [-4.96, 0.96, 6.95], [-6.62, 1.91, 8.61], [-4.96, 0.95, 10.26], [-6.62, 1.91, 13.54], [-4.96, 0.96, 15.2], [-6.62, 1.91, 16.86], [-4.96, 0.96, 20.11], [-6.62, 1.91, 21.76], [-4.96, 0.96, 23.42], [-6.6, 1.93, 26.58], [-4.93, 0.96, 28.24], [-6.61, 1.85, 29.84], [-1.65, 0.96, 6.95], [-3.31, 1.91, 8.61], [-1.65, 0.95, 10.26], [-3.31, 1.91, 13.54], [-1.66, 0.96, 15.2], [-3.31, 1.91, 16.86], [-1.66, 0.96, 20.11], [-3.31, 1.91, 21.76], [-1.66, 0.96, 23.42], [-3.31, 1.91, 26.55], [-1.69, 0.99, 28.24], [-3.31, 1.91, 29.94], [-3.31, 3.82, 6.95], [-4.96, 4.78, 8.61], [-3.31, 3.82, 10.26], [-4.96, 4.78, 13.54], [-3.31, 3.82, 15.2], [-4.96, 4.78, 16.86], [-3.31, 3.82, 20.11], [-4.96, 4.78, 21.76], [-3.31, 3.82, 23.42], [-4.97, 4.79, 26.6], [-3.33, 3.79, 28.24], [-4.91, 4.8, 29.96], [-6.62, 3.82, 6.95], [-6.62, -3.82, 8.61], [-6.62, 3.82, 10.26], [-6.62, -3.82, 13.54], [-6.62, 3.82, 15.2], [-6.62, -3.82, 16.86], [-6.62, 3.82, 20.11], [-6.62, -3.82, 21.76], [-6.62, 3.82, 23.42], [-6.61, -3.82, 26.6], [-6.6, 3.84, 28.27], [-6.64, -3.88, 29.96], [-6.62, -1.91, 6.95], [-1.65, 4.78, 8.61], [-6.62, -1.91, 10.26], [-1.66, 4.78, 13.54], [-6.62, -1.91, 15.2], [-1.66, 4.78, 16.86], [-6.62, -1.91, 20.11], [-1.66, 4.78, 21.76], [-6.62, -1.91, 23.42], [-1.65, 4.75, 26.58], [-6.62, -1.93, 28.27], [-1.71, 4.8, 29.83], [-1.65, 6.69, 6.95], [-1.65, -0.96, 8.61], [-1.65, 6.69, 10.26], [-1.66, -0.96, 13.54], [-1.66, 6.69, 15.2], [-1.66, -0.96, 16.86], [-1.66, 6.69, 20.11], [-1.66, -0.96, 21.76], [-1.66, 6.69, 23.42], [-1.68, -0.94, 26.58], [-1.66, 6.69, 28.2], [-1.6, -0.91, 29.84], [-4.98, -2.86, 43.45], [-0.57, 0.96, 42.73], [-1.12, 3.82, 41.66], [-4.98, -2.86, 40.59], [-0.57, 0.96, 39.63], [-1.12, 3.83, 38.53], [-4.98, -2.86, 37.48], [-0.59, 0.95, 36.45], [-1.19, 3.84, 35.18], [-4.98, -2.86, 34.55], [-0.61, 0.94, 33.53], [-7.07, -2.01, 32.05], [-1.67, 6.7, 43.45], [-3.88, 4.78, 42.73], [-2.77, -0.95, 41.66], [-1.67, 6.69, 40.59], [-3.88, 4.78, 39.63], [-2.77, -0.95, 38.53], [-1.67, 6.69, 37.48], [-3.85, 4.77, 36.45], [-2.73, -0.89, 35.17], [-1.66, 6.7, 34.25], [-3.83, 4.76, 33.54], [-3.18, -1.46, 32.05], [-3.32, 1.92, 43.45], [-5.53, 0.01, 42.73], [-6.08, 2.87, 41.66], [-3.33, 1.92, 40.59], [-5.53, 0.0, 39.63], [-6.08, 2.87, 38.53], [-3.32, 1.91, 37.48], [-5.53, 0.03, 36.45], [-6.05, 2.81, 35.18], [-3.32, 1.92, 34.16], [-5.52, 0.08, 33.53], [-6.31, 3.5, 32.04]], "relaxed_positions_A": [[-3.31, -1.91, 6.95], [-4.96, -0.96, 8.61], [-3.31, -1.91, 10.26], [-4.96, -0.96, 13.54], [-3.31, -1.91, 15.2], [-4.96, -0.96, 16.86], [-3.31, -1.91, 20.11], [-4.96, -0.96, 21.76], [-3.31, -1.91, 23.42], [-4.98, -0.95, 26.64], [-3.32, -1.89, 28.28], [-5.0, -0.93, 29.99], [-4.96, 0.96, 6.95], [-6.62, 1.91, 8.61], [-4.96, 0.95, 10.26], [-6.62, 1.91, 13.54], [-4.96, 0.96, 15.2], [-6.62, 1.91, 16.86], [-4.96, 0.96, 20.11], [-6.62, 1.91, 21.76], [-4.96, 0.96, 23.42], [-6.59, 1.91, 26.61], [-4.88, 0.99, 28.27], [-6.61, 1.83, 29.9], [-1.65, 0.96, 6.95], [-3.31, 1.91, 8.61], [-1.65, 0.95, 10.26], [-3.31, 1.91, 13.54], [-1.66, 0.96, 15.2], [-3.31, 1.91, 16.86], [-1.66, 0.96, 20.11], [-3.31, 1.91, 21.76], [-1.66, 0.96, 23.42], [-3.31, 1.91, 26.54], [-1.72, 1.02, 28.26], [-3.31, 1.91, 30.08], [-3.31, 3.82, 6.95], [-4.96, 4.78, 8.61], [-3.31, 3.82, 10.26], [-4.96, 4.78, 13.54], [-3.31, 3.82, 15.2], [-4.96, 4.78, 16.86], [-3.31, 3.82, 20.11], [-4.96, 4.78, 21.76], [-3.31, 3.82, 23.42], [-4.97, 4.79, 26.63], [-3.34, 3.73, 28.26], [-4.93, 4.79, 30.0], [-6.62, 3.82, 6.95], [-6.62, -3.82, 8.61], [-6.62, 3.82, 10.26], [-6.62, -3.82, 13.54], [-6.62, 3.82, 15.2], [-6.62, -3.82, 16.86], [-6.62, 3.82, 20.11], [-6.62, -3.82, 21.76], [-6.62, 3.82, 23.42], [-6.62, -3.83, 26.63], [-6.6, 3.82, 28.28], [-6.63, -3.86, 30.0], [-6.62, -1.91, 6.95], [-1.65, 4.78, 8.61], [-6.62, -1.91, 10.26], [-1.66, 4.78, 13.54], [-6.62, -1.91, 15.2], [-1.66, 4.78, 16.86], [-6.62, -1.91, 20.11], [-1.66, 4.78, 21.76], [-6.62, -1.91, 23.42], [-1.68, 4.75, 26.61], [-6.64, -1.93, 28.28], [-1.74, 4.81, 29.89], [-1.65, 6.69, 6.95], [-1.65, -0.96, 8.61], [-1.65, 6.69, 10.26], [-1.66, -0.96, 13.54], [-1.66, 6.69, 15.2], [-1.66, -0.96, 16.86], [-1.66, 6.69, 20.11], [-1.66, -0.96, 21.76], [-1.66, 6.69, 23.42], [-1.68, -0.92, 26.61], [-1.65, 6.7, 28.22], [-1.6, -0.9, 29.89], [-4.96, -2.86, 43.48], [-0.55, 0.96, 42.76], [-1.1, 3.82, 41.68], [-4.96, -2.87, 40.62], [-0.55, 0.96, 39.66], [-1.1, 3.82, 38.56], [-4.96, -2.87, 37.5], [-0.58, 0.95, 36.48], [-1.19, 3.83, 35.25], [-4.98, -2.85, 34.61], [-0.64, 0.91, 33.54], [-7.12, -2.02, 32.13], [-1.65, 6.7, 43.48], [-3.86, 4.78, 42.76], [-2.76, -0.96, 41.68], [-1.65, 6.69, 40.62], [-3.86, 4.78, 39.66], [-2.76, -0.95, 38.56], [-1.65, 6.69, 37.5], [-3.85, 4.76, 36.5], [-2.71, -0.89, 35.26], [-1.67, 6.69, 34.31], [-3.8, 4.75, 33.55], [-3.17, -1.4, 32.15], [-3.31, 1.92, 43.48], [-5.51, 0.0, 42.76], [-6.07, 2.87, 41.68], [-3.31, 1.91, 40.62], [-5.52, 0.0, 39.66], [-6.07, 2.87, 38.56], [-3.31, 1.91, 37.5], [-5.51, 0.03, 36.49], [-6.01, 2.81, 35.24], [-3.32, 1.92, 34.18], [-5.54, 0.09, 33.56], [-6.28, 3.47, 32.15]], "largest_force_eV_per_A": 0.073}, "run_times": ["structure search with the learned potential PET-MAD and D3 (120 atoms): 175 s on 16 vCPUs (AMD EPYC).", "r²SCAN+rVV10 potentials and edges of a bulk crystal in our DFT code (6 atoms): 5 s on 16 vCPUs (AMD EPYC).", "HSE06 band edges of a bulk crystal in our DFT code (6 atoms): 9 s on 16 vCPUs (AMD EPYC).", "r²SCAN+rVV10 relaxation of a slab in our DFT code, 5 runs (36 to 120 atoms): 31 to 202 s each on 16 vCPUs (AMD EPYC).", "r²SCAN+rVV10 single point of a slab in our DFT code, 5 runs (36 to 120 atoms): 28 to 429 s each on 16 vCPUs (AMD EPYC)."]}